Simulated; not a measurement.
{"film": "amorphous Ga–Zn oxide (Ga:Zn = 1:5)", "defect": "an added N₂ molecule", "series": "N₂ molecules in amorphous Ga–Zn oxide (Ga:Zn = 1:5), from site to site", "method": "Plane-wave PAW DFT in our DFT code, at the one k-point (¼, ¼, ¼) and at the film's own fixed lattice. r²SCAN found the structures, with the middle of a smooth cutoff at 330 eV in the searches and then at 540 eV. HSE06, DD-PBE0 and HISS are single points at those structures, at 510 eV. DD-PBE0 has 1/ε∞ = 0.288 of exact exchange, by the film's calculated ε∞, and HISS is a double range-separated hybrid. An even number of electrons was relaxed without spin, and then tested for a lower magnetic state in r²SCAN, but not in the hybrids. \"HSE06, relaxed\" is no single point, but has each structure converged again in HSE06. At each charge DFT relaxed starting structures about the site. Where a first round of those gave a form of the wanted sort, with an even number of electrons, a learned potential proposed more. The lowest form of that sort was taken, which needn't be the lowest in the cell. Where hops were searched, it then settled, step by step, into any lower minimum that it reaches with its charge kept, either over less than 0.2 eV or, if that minimum is no hop away, by a way no higher than its lowest hop. The film wasn't annealed about it. Only whole, neutral N₂ was searched. The first starts lay within about 3.5 Å of the chosen O, and were followed wherever they relaxed to. No dispersion correction was added, which would lower a molecule's energy in the film. Its turning and rattling are treated as harmonic vibrations, which is crude in a wide void. A hop moves the defect by over 1.5 Å, or changes which anions are bonded to each other. It keeps its charge all the way, and in r²SCAN has a barrier back of at least 0.15 eV. Ways on which the charge leaves for a band weren't aimed at, and don't count. A hop may only cross the void that it's in, and leaving that can take several times as much, so the lowest doesn't show how mobile it is. It starts beside its cell's widest void, so the barriers to leaving that are probably higher than those between narrower places. A hop's barrier is r²SCAN's highest saddle over the start, with no zero-point energy or correction for images. Where it has several, those within 0.1 eV of that one were tested too, and some lower ones, as where its prefactor is large. Its rate adds the waiting time over any of them that lengthens the wait by a quarter or more in some method. An untested one may still be the slowest. A rate is along that one way, and counts no time in any minimum but the start. A hop's end may fall further. A single hop may be undone, so these aren't the activation energies of diffusion. Climbing-image nudged elastic bands (NEBs) ran towards the likeliest neighbouring minima. A saddle was sought at each hump, and any that converged was relaxed down both sides, until saddles, or NEBs with no hump, joined the two ends, or a few rounds had run. The lowest hops found are given, with each sort of end in turn. Rates are from harmonic transition-state theory with quantum modes and no thermal expansion, times Skodje and Truhlar's tunnelling factor for a parabolic barrier. A prefactor is one saddle's rate divided by exp(−barrier/kT), so it includes the zero-point energy, which the barrier leaves out. Every method's rate has r²SCAN's prefactor, in which any other mode within 15 cm⁻¹ of zero counts as 15. The modes are the whole cell's, at the lower cutoff. Structures and charges are r²SCAN's. A way that was still unjoined after a few rounds of NEBs was dropped, unless those put it under every joined hop, in which case more were run. In, Ga and Zn count as bonded to O, F or N within 2.65, 2.35 and 2.5 Å, and to Cl within 0.35 more. Two anions are bonded within 2.1 Å, or 2.3 with Cl. A metal's count of O leaves out an added O₂. Its bond to O is broken or made if it passes that length by 0.15 Å on both sides.", "film's_making": "The film is modelled by 7 cubic, periodic and stoichiometric cells of 150 atoms, with no surface and no hydrogen of their own. A learned potential cooled each from a melt, at 30 K/ps from 1,900 to 700 K, at no pressure. Most compositions were cooled more slowly, but those like this one then tend to crystallise. 1 more of this film's cells was dropped for beginning to crystallise. r²SCAN relaxed the cells to zero pressure, though a cube keeps a shear stress of about 1 GPa, and aged them: it put a vacancy (neutral, and +2) or a proton at each O, or a hydride beside each metal atom, relaxed, undid that and relaxed again, and kept any form that was over 0.04 eV lower with no O–O or metal–metal bond. A wider search can still find lower ones. A sputtered or ALD film isn't made so, and its structure may differ.", "known_errors": "At 14 sites of seven such defects in two compositions, r²SCAN's search was repeated with about twice the starts and paths. Two, of F and Cl in an O's place, found lower starts and hadn't ended. Of the others' 14 lowest barriers, eight stayed within 0.05 eV, and six fell, by 3 to 23%, so a lower hop is often missed. Converged again in cells four times as large, in r²SCAN at the lower cutoff, 13 barriers moved by 0.06 eV (root mean square; 4% of their mean), and one of them by about 20%. Another, which moves 26 atoms, didn't converge there. At the same structures, 94 r²SCAN barriers, none of them O₂'s, differed in VASP by 0.05 eV (root mean square; 4% of their mean), and the oxide ion's by 9%. Against the RPA at the same structures, 131 barriers of F, Cl, N₂ and the oxide ion differed by 8% in r²SCAN, 4% in HSE06, 5% in DD-PBE0 and 14% in HISS (root mean squares, over their mean of 1.3 eV). These defects' prefactors weren't tested, and nor was the harmonic approximation.", "lab_check": "We know of no measured barrier or rate that is surely this defect's, so these values are unchecked.", "cell": {"atoms": "Ga12 Zn60 O78", "side_Å": 12.43, "film's_density_g/cm³": 5.27}, "site": "cell 1, site 116, an O that was chosen beside its cell's widest void", "charges": [{"charge": "0", "start": {"it_is": "an N₂ molecule", "bonds": ["N–N at 1.096 Å"], "its_anions": [{"atom": "N", "its_metals_(and_how_many_O_each_has)": "none", "Bader_charge_e": -0.01}, {"atom": "N", "its_metals_(and_how_many_O_each_has)": "none", "Bader_charge_e": -0.09}]}, "search": "12 relaxations at neighbouring places, 20 NEBs and 17 saddles, some of which may be the same", "hops": [{"hop": "N₂ moves to another place", "its_move_Å": 4.22, "saddles_on_the_way": 1, "film's_change": {"furthest_move": "N by 4.85 Å", "move_over_0.5_Å": "2 N, 6 Zn, 14 O and 1 Ga", "bonds_broken": "8 Zn–O", "bonds_made": "10 Zn–O"}, "saddle": {"its_unstable_mode_moves_most": "N", "bonds": ["N–N at 1.097 Å"], "its_anions": [{"atom": "N", "its_metals_(and_how_many_O_each_has)": "none", "Bader_charge_e": -0.04}, {"atom": "N", "its_metals_(and_how_many_O_each_has)": "none", "Bader_charge_e": -0.04}], "atoms_within_3.5_Å_of_the_moving_N_xyz": "N 0.00 0.00 0.00; N -0.82 -0.71 -0.16; Zn -1.64 1.05 1.69; O 1.16 -2.29 0.60; O -1.56 2.17 0.17; Zn 0.21 0.56 -2.65; O 0.22 -1.45 -2.36; O -1.19 -0.61 2.59; Zn 0.33 -1.80 2.27; O 0.91 2.17 -1.87; Zn 0.93 -2.81 -1.27; Zn -0.13 3.21 -0.57; O -1.82 0.79 -2.62; Ga -2.67 1.59 -1.18; Zn 2.50 2.20 -0.81; O 3.35 -0.35 0.88; O -3.49 0.23 -0.15", "imaginary_wavenumber_cm⁻¹": 81}, "end": {"it_is": "an N₂ molecule", "bonds": ["N–N at 1.096 Å"], "its_anions": [{"atom": "N", "its_metals_(and_how_many_O_each_has)": "none", "Bader_charge_e": -0.01}, {"atom": "N", "its_metals_(and_how_many_O_each_has)": "Zn at 2.22 Å (3 O)", "Bader_charge_e": -0.08}]}, "end_over_the_start_eV": {"r²SCAN": 1.16, "HSE06": 1.24, "DD-PBE0": 1.24, "HISS": 1.23, "HSE06, relaxed": 1.24}, "barrier_eV": {"r²SCAN": 1.89, "HSE06": 1.97, "DD-PBE0": 1.98, "HISS": 2.01, "HSE06, relaxed": 1.97}, "barrier's_range_across_methods": {"eV": 0.11, "percent_of_their_mean": 6}, "zero-point_change_eV": -0.02, "rates": {"100 °C": {"prefactor_THz": 43.0, "log10_of_the_rate_per_second": {"r²SCAN": -11.9, "HSE06": -13.0, "DD-PBE0": -13.1, "HISS": -13.5, "HSE06, relaxed": -13.0}, "range_in_decades": 1.5}, "250 °C": {"prefactor_THz": 43.0, "log10_of_the_rate_per_second": {"r²SCAN": -4.6, "HSE06": -5.3, "DD-PBE0": -5.4, "HISS": -5.7, "HSE06, relaxed": -5.3}, "range_in_decades": 1.1}, "400 °C": {"prefactor_THz": 43.0, "log10_of_the_rate_per_second": {"r²SCAN": -0.5, "HSE06": -1.1, "DD-PBE0": -1.2, "HISS": -1.4, "HSE06, relaxed": -1.1}, "range_in_decades": 0.9}}, "notes": ["Much of the cell rearranges on the way, so its barrier and prefactor may depend strongly on the cell's size."]}], "barriers_of_the_other_hops_that_were_found,_in_r²SCAN_at_the_lower_cutoff_eV": [2.25]}], "note_on_the_runs": "A run of rough relaxations has up to four, with the time of all and the steps of the longest.", "run_times": ["rough r²SCAN relaxations of a search, in our DFT code, 3 runs (152 atoms): 601 to 829 s each on 4 vCPUs (AMD EPYC 9755, Intel Xeon).", "rough r²SCAN bands, with their saddles and descents, in our DFT code, 20 runs (152 atoms): 230 to 2,840 s each on 4 vCPUs (AMD EPYC, AMD EPYC 9755, Intel Xeon).", "r²SCAN saddle search and single point, in our DFT code (152 atoms): 360 s on 8 vCPUs (AMD EPYC 9755).", "single points in HSE06, DD-PBE0, HISS, with the search for lower states, in our DFT code (152 atoms): 559 s on 16 vCPUs (AMD EPYC).", "HSE06 saddle search and single point, in our DFT code (152 atoms): 624 s on 16 vCPUs (AMD EPYC).", "r²SCAN relaxation and single point, in our DFT code (152 atoms): 285 s on 8 vCPUs (Intel Xeon).", "single points in HSE06, DD-PBE0, HISS, with the search for lower states, in our DFT code (152 atoms): 40 s on one H100.", "HSE06 relaxation and single point, in our DFT code (152 atoms): 20 s on one H100.", "the whole cell's rough r²SCAN force constants, by finite differences, in our DFT code, 2 runs (152 atoms): 11,513 to 12,109 s each on 4 vCPUs (AMD EPYC, AMD EPYC 9755)."]}